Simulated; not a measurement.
{"property": "segregation of a dopant, solute or vacancy to a planar fault", "host": "SiC", "host_structure": "4H", "fault": "quadruple Shockley stacking fault (4,4) on (0 0 0 1)", "guest": "V on a site of Si, at a charge of +1", "series": ["Guests on sites of Si at the quadruple Shockley stacking fault (4,4) on (0 0 0 1) in 4H-SiC"], "definition": "A segregation energy is that of the cell with the guest at a site, less that with it at the reference, 13.5 Å from the fault's middle. A negative one means that the fault binds the guest. The fault's numbers are Zhdanov's, counted towards the Si face. The cell has a uniform background of opposite charge, and no free carriers. The record is for this charge alone, which needn't be the stable one. The fault is polar: in r²SCAN an electron's potential energy steps by −0.251 eV across it, as the height rises towards the cation face. So a positive guest lies 0.251 eV higher anywhere above the fault, until free carriers screen the step. Its energies are shifted to count from the crystal on the other side, with the repeated cell's own field taken out. Every method takes r²SCAN's step, so they agree more than they otherwise would. The perfect crystal has two unlike sites, and the reference is the lower, which is cubic. Far from the fault the hexagonal one lies 0.016 eV higher in r²SCAN, and that much of such a site's energy isn't the fault's doing.", "method": "r²SCAN in VASP 6.6.1, with plane waves and PAW, in a fixed periodic cell of 288 sites, in which the faults lie 30 Å apart and the guest 10.7 Å from its images. The learned potential PET-MAD, which knows no charge, relaxed 24 starts, with the guest or its neighbours pushed off each site. r²SCAN relaxed every atom, from each ideal site, shaken and without symmetry. It took the PAW files C, Si and V_sv, and our own optimiser moved the atoms. Any Bader charges are critic2's, on VASP's grid, and any moments are within the PAW spheres. The plane waves had a cutoff of 500 eV, with Gaussian smearing of 0.01 eV, and energies are taken to zero width. The k-mesh was 2×2×1, shifted off Γ. Each final structure was run with and without spin, unless it had closed shells and a gap of over 0.4 eV, and the lower state kept. HSE06 and PBEsol repeated the main sites as single points on r²SCAN's structures, at 500 and 500 eV. The structures were scaled by 1.001 for PBEsol, which brings the pure host to that functional's own volume. HSE06 began from r²SCAN's spin, at the one k-point (¼, ¼, ¼) and with a coarser grid for the orbitals, and its energies add r²SCAN's change from those to its own mesh and grid. There is no spin–orbit coupling, and no vibration or temperature. Neighbours are listed out to 2.30 Å, or to 1.22 times the nearest one's distance if that is more. The clean fault's and the perfect crystal's values are from smaller cells, with their own meshes and cutoffs. VASP's warning BRMIX is harmless where it comes from starting a charged cell with neutral atoms' densities.", "known_errors": "No segregation energy has been checked against a measurement. Wider or longer cells moved ten guests' energies by 0.003 eV (3%) on average, and at most by 0.019. A search with about three times the starts, and harder shakes, changed one of 32 cases drawn at random by over 0.01 eV: an interstitial H, by 0.08. None of those guests had a lone pair. Any checks and tests that are quoted were made in another program, our DFT code, on like cells. On 33 cases in semiconductors, the two programs' segregation energies differed on average by 0.005 eV (2%) in r²SCAN and 0.004 (2%) in HSE06, and at most by 0.04 of 1.5 eV.", "segregation_energy_on_the_site_nearest_the_fault's_middle_eV": {"r2SCAN": 0.125, "HSE06": 0.109, "PBEsol": 0.105}, "agreement": "The methods agree on the sign. They span 0.02, or 18% of their mean size.", "lowest_site_near_the_fault": {"height_ang": -3.46, "segregation_energy_eV": {"r2SCAN": 0.081, "HSE06": 0.072, "PBEsol": 0.057}}, "sites": [{"height_ang": -0.95, "segregation_energy_eV": {"r2SCAN": 0.125, "HSE06": 0.109, "PBEsol": 0.105}, "r2SCAN": {"without_the_guest": {"stacking": "hexagonal", "neighbours_ang": "3 C at 1.885, 1 C at 1.893"}, "neighbours_ang": "1 C at 1.910, 3 C at 1.923", "move_off_the_site_ang": 0.01, "bader_charge_e": 1.7, "gap_on_a_mesh_that_misses_the_band_edges_eV": 1.15}}, {"height_ang": 1.57, "segregation_energy_eV": {"r2SCAN": 0.13, "HSE06": 0.129, "PBEsol": 0.13}, "r2SCAN": {"without_the_guest": {"stacking": "cubic", "neighbours_ang": "4 C at 1.884"}, "neighbours_ang": "3 C at 1.922, 1 C at 1.930", "move_off_the_site_ang": 0.04, "bader_charge_e": 1.7, "gap_on_a_mesh_that_misses_the_band_edges_eV": 1.12}}, {"height_ang": -3.46, "segregation_energy_eV": {"r2SCAN": 0.081, "HSE06": 0.072, "PBEsol": 0.057}, "r2SCAN": {"without_the_guest": {"stacking": "cubic", "neighbours_ang": "4 C at 1.884"}, "neighbours_ang": "4 C at 1.920", "move_off_the_site_ang": 0.0, "bader_charge_e": 1.7, "gap_on_a_mesh_that_misses_the_band_edges_eV": 1.18}}, {"height_ang": 4.09, "segregation_energy_eV": {"r2SCAN": 0.163}, "r2SCAN": {"without_the_guest": {"stacking": "cubic", "neighbours_ang": "3 C at 1.883, 1 C at 1.888"}, "neighbours_ang": "4 C at 1.921", "move_off_the_site_ang": 0.0, "bader_charge_e": 1.7, "gap_on_a_mesh_that_misses_the_band_edges_eV": 1.12}}, {"height_ang": -13.53, "role": "the reference", "stands_at_eV": 0.0, "r2SCAN": {"without_the_guest": {"stacking": "cubic", "neighbours_ang": "4 C at 1.884"}, "neighbours_ang": "3 C at 1.922, 1 C at 1.929", "move_off_the_site_ang": 0.04, "bader_charge_e": 1.7, "gap_on_a_mesh_that_misses_the_band_edges_eV": 1.17}}, {"height_ang": 14.15, "segregation_energy_eV": {"r2SCAN": 0.267}, "r2SCAN": {"without_the_guest": {"stacking": "hexagonal", "neighbours_ang": "3 C at 1.885, 1 C at 1.892"}, "neighbours_ang": "1 C at 1.910, 3 C at 1.924", "move_off_the_site_ang": 0.0, "bader_charge_e": 1.7, "gap_on_a_mesh_that_misses_the_band_edges_eV": 1.17}}], "clean_fault_r2SCAN": {"energy_mJ_per_m2": -4.2, "expansion_along_the_normal_ang": -0.015, "volume_for_each_site_ang3": 10.31}, "perfect_crystal_r2SCAN": {"space_group": "P6_3mc (186)", "unstrained_cell_to_which_the_indices_refer": {"a_ang": 3.076, "b_ang": 3.076, "c_ang": 10.071, "alpha": 90.0, "beta": 90.0, "gamma": 120.0}, "bulk_modulus_at_fixed_shape_and_sites_GPa": 228, "unstrained_gap_on_its_own_denser_mesh_eV": 2.61}, "structures_r2SCAN": {"about": "The atoms are those nearest the guest, in Å from it, with z along the fault's normal.", "cell_ang": [[9.228, -5.328, 0.0], [0.0, 10.655, 0.0], [0.0, 0.0, 30.199]], "at_a_height_of_-0.95_ang": ["V 0.000 0.000 0.000", "C 0.000 0.000 1.910", "C -1.568 -0.905 -0.648", "C 0.000 1.810 -0.648", "C 1.568 -0.905 -0.648", "Si 1.561 2.675 0.006", "Si 3.097 0.014 0.006", "Si -1.537 -2.689 0.006", "Si 1.536 -2.689 0.006", "Si -3.097 0.014 0.006", "Si -1.561 2.675 0.006", "Si 1.565 -0.904 2.523", "Si -1.566 -0.904 2.523", "Si 0.000 1.808 2.523", "Si -1.537 -0.887 -2.557", "Si 0.000 1.774 -2.557", "Si 1.536 -0.887 -2.557"], "at_the_reference": ["V 0.000 0.000 0.000", "C 0.000 -1.826 -0.602", "C 1.581 0.913 -0.602", "C -1.581 0.913 -0.602", "C 0.000 0.000 1.929", "Si -1.547 0.893 -2.508", "Si 0.000 -1.786 -2.508", "Si 1.546 0.893 -2.508", "Si 1.538 2.692 0.050", "Si 3.100 -0.014 0.050", "Si -1.562 -2.678 0.050", "Si 1.562 -2.678 0.050", "Si -3.100 -0.014 0.050", "Si -1.538 2.692 0.050", "C 0.000 0.000 -3.107", "Si -1.559 -0.901 2.562", "Si 0.000 1.800 2.562", "Si 1.559 -0.901 2.562"]}, "run_times": ["r²SCAN relaxation of the perfect crystal, in VASP (8 atoms): 614 s on 16 vCPUs (AMD EPYC).", "r²SCAN relaxation of a fault, with single points of it and of the perfect crystal, in VASP, 2 runs (24 to 48 atoms): 314 to 863 s each on 32 vCPUs (AMD EPYC).", "a search of a guest's sites and forms on the learned potential PET-MAD (288 atoms): 162 s on 16 vCPUs (AMD EPYC).", "r²SCAN runs of the wide cell without a guest, in VASP, 2 runs (288 atoms): 533 to 7,071 s each on 32 vCPUs (AMD EPYC, Intel Xeon).", "r²SCAN relaxation and single point of a guest at one site, in VASP, 6 runs (288 atoms): 5,135 to 10,597 s each on 32 vCPUs (AMD EPYC).", "HSE06 single points on r²SCAN's structures, in VASP, 4 runs (288 atoms): 3,775 to 5,770 s each on 32 vCPUs (AMD EPYC).", "PBEsol search for the perfect crystal's volume, in VASP (8 atoms): 41 s on 16 vCPUs (AMD EPYC).", "PBEsol single points on r²SCAN's structures, in VASP, 4 runs (288 atoms): 617 to 834 s each on 32 vCPUs (AMD EPYC)."]}